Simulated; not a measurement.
{"formula": "AuAsTeO6", "space_group": "P-31c", "property": "lattice thermal conductivity", "of": {"temperature_K": 300}, "method": {"name": "harmonic phonons by finite displacements in r²SCAN", "program": "Our DFT code for the forces and phonopy 4.13 for the interpolation, with our own scripts for the force constants and sums", "known_error": "In our tests of r²SCAN, 11 of 136 crystals with a measured structure had an imaginary mode, and in 7 crystals whose lowest mode was at 20i to 73i cm⁻¹, VASP's lay within 9 cm⁻¹ of it."}, "notes": ["The electrons are smeared by 0.15 eV, which weakens any anomaly that comes from the Fermi surface.", "In a metal an imaginary mode can depend on the functional: in our test on a compound without moments, one of about 70i cm⁻¹ in r²SCAN was a real 75 in PBEsol.", "The k-points can move a metal's low modes far: in our tests a denser mesh raised one by half in one metal, and made a large imaginary one real in another.", "The values leave out spin–orbit coupling."], "caution": "The crystal's structure or ground state is in some doubt; see the notes after the results.", "structure": {"cell": {"a": 5.04, "c": 10.705}, "sites": [["Au", "2b", 0, 0, 0], ["As", "2c", "1/3", "2/3", 0.25], ["Te", "2d", "2/3", "1/3", 0.25], ["O", "12i", 0.0136, 0.3844, 0.1513]], "relaxed_in": "r²SCAN", "starting_structure": "a guess, made by putting other elements into a known structure and scaling its cell"}, "values": {"conductivity_W_per_m_K": null}, "ground_state": {"method": "r²SCAN", "program": "our DFT code", "energy_above_hull_meV_per_atom": 132, "magnetic_order": "none"}, "notes_on_the_results": {"notes": ["No conductivity was calculated, since the Boltzmann equation needs every phonon to be real.", "There are imaginary modes at 2 of the 4 wavevectors that were calculated. The lowest calculated mode is 41i cm⁻¹ at Γ. It has 42% of its kinetic energy on Te, 34% on O and 24% on As, and moves the atoms mostly perpendicular to c. So the crystal, as calculated, would distort at 0 K, unless zero-point motion prevents it. Heat can make such a structure stable, which harmonic phonons can't show.", "The remaining notes are on the crystal's structure and ground state.", "The ground state's bands, in r²SCAN, touch or overlap only slightly, and that functional can close a real gap.", "Spin–orbit coupling takes the ground state's density of states at the Fermi level from 0.08 to 0.11 per eV per atom."]}, "run_times": {"this_property": ["Our DFT code, r²SCAN single point, 66 runs: from 14 s (18 atoms, 216 k-points) to 82 s (36 atoms, 216 k-points) on 16 vCPUs, summing to 41 min.", "phonopy, phonon spectrum and thermal properties from given force constants (18 atoms): 2 s on 4 vCPUs (AMD EPYC).", "phonopy, phonon density of states from given force constants (18 atoms): 2 s on 4 vCPUs (AMD EPYC).", "Together these used 11 vCPU-hours."]}}